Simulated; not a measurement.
{"formula": "Ti3TaMn8", "space_group": "P3m1", "property": "plasma frequency and Fermi velocity", "method": {"name": "r²SCAN", "program": "The DFT code and BoltzTraP2 26.3.1", "known_error": "In our tests on 28 metals, its plasma frequencies missed the measured ones by 13% in the median and were mostly too high, most of all in the magnets Fe and FeSn, at 1.7 and 2.6 times the measured."}, "notes": ["BoltzTraP2 interpolated the bands from 1246 irreducible k-points. The sums over the Fermi surface are at 300 K, without spin–orbit coupling, averaged over magnetic domains. The plasma frequency is Drude's, unscreened. All electrons are taken to have one mean free path λ, which isn't calculated. Correlations that make electrons heavier are left out.", "These are the figures of the magnetic order that is given, and can change much with that order.", "The remaining notes are on the crystal's structure and ground state.", "A non-collinear magnetic order, of which none was calculated, may be lower.", "r²SCAN can give a metal moments that are too large, or that the real one lacks, and can choose the wrong order."], "caution": "The crystal's structure or ground state is in some doubt; see the notes after the results.", "values": {"plasma_frequency_eV": 1.73, "rms_fermi_velocity_1e5_m_per_s": 1.95, "resistivity_times_mean_free_path_1e-16_ohm_m2": 33.8, "lowest_plasma_frequency_eV": 1.2, "highest_plasma_frequency_eV": 2.47, "resistivity_times_mean_free_path_along_best_axis_1e-16_ohm_m2": 17.3, "resistivity_times_mean_free_path_along_worst_axis_1e-16_ohm_m2": 65.0}, "structure": {"cell": {"a": 4.985, "c": 7.923}, "sites": [["Ti", "1a", 0, 0, 0], ["Ti", "1a", 0, 0, 0.3601], ["Ti", "1b", "1/3", "2/3", 0.497], ["Ta", "1b", "1/3", "2/3", 0.8593], ["Mn", "1c", "2/3", "1/3", 0.4296], ["Mn", "1c", "2/3", "1/3", 0.9298], ["Mn", "3d", 0.4948, 0.5052, 0.1795], ["Mn", "3d", 0.8385, 0.1615, 0.6793]], "relaxed_in": "r²SCAN", "starting_structure": "a guess, made by putting other elements into another crystal's structure, and relaxing or resizing it with learned potentials"}, "ground_state": {"method": "r²SCAN", "program": "dft", "energy_above_hull_meV_per_atom": 0, "magnetic_order": "antiferromagnetic"}, "notes_on_the_results": {"notes": ["The plasma frequency is 1.20 eV in the ab plane and 2.47 along c, with a root mean square of 1.73. On their own k-mesh, these sums have 0.43 states per eV and atom at the Fermi level.", "The resistivity times λ is 65.0 × 10⁻¹⁶ Ω m² in the ab plane and 17.3 along c, with a harmonic mean of 33.8.", "The remaining notes are on the crystal's structure and ground state.", "In its magnetic order, a distortion strains the crystal by up to 1.5% and shifts atoms by up to 0.09 Å, which is averaged out in the structure that is given."]}, "run_times": {"this_property": ["r²SCAN single point with band energies, 15 runs (24 atoms, 280 k-points, spin-polarised): from 2.0 min (bands at 70 k-points) to 3.9 min (bands at 249 k-points) on 16 vCPUs (AMD EPYC), summing to 50 min.", "BoltzTraP2, band interpolation and Boltzmann transport, 4 runs (24 atoms, 26 bands): from 4 s (70 irreducible k-points) to 17 s (1,246 irreducible k-points) on 4 vCPUs (AMD EPYC), summing to 35 s.", "Together these used 13 vCPU-hours."]}}